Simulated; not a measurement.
{"property": "segregation of a dopant, solute or vacancy to a planar fault", "host": "AlN", "host_structure": "zinc-blende", "fault": "intrinsic stacking fault on (1 1 1)", "guest": "Se on a site of N, at a charge of +1", "series": ["Guests on sites of N at the intrinsic stacking fault on (1 1 1) in zinc-blende AlN"], "definition": "A segregation energy is that of the cell with the guest at a site, less that with it at the reference, 12.9 Å from the fault's middle. A negative one means that the fault binds the guest. The cell has a uniform background of opposite charge, and no free carriers. The record is for this charge alone, which needn't be the stable one. The fault is polar: in r²SCAN an electron's potential energy steps by +0.516 eV across it, as the height rises towards the cation face. So a positive guest lies 0.516 eV higher anywhere below the fault, until free carriers screen the step. Its energies are shifted to count from the crystal on the other side, with the repeated cell's own field taken out. Every method takes r²SCAN's step, so they agree more than they otherwise would. ", "method": "r²SCAN in VASP 6.6.1, with plane waves and PAW, in a fixed periodic cell of 264 sites, in which the faults lie 28 Å apart and the guest 10.7 Å from its images. The learned potential PET-MAD, which knows no charge, relaxed 24 starts, with the guest or its neighbours pushed off each site. r²SCAN relaxed every atom, from each ideal site, shaken and without symmetry. It took the PAW files N, Al and Se, and our own optimiser moved the atoms. Any Bader charges are critic2's, on VASP's grid, and any moments are within the PAW spheres. The plane waves had a cutoff of 500 eV, with Gaussian smearing of 0.01 eV, and energies are taken to zero width. The k-mesh was 2×2×1, shifted off Γ. Each final structure was run with and without spin, unless it had closed shells and a gap of over 0.4 eV, and the lower state kept. HSE06 and PBEsol repeated the main sites as single points on r²SCAN's structures, at 500 and 500 eV. The structures were scaled by 1.002 for PBEsol, which brings the pure host to that functional's own volume. HSE06 began from r²SCAN's spin, at the one k-point (¼, ¼, ¼) and with a coarser grid for the orbitals, and its energies add r²SCAN's change from those to its own mesh and grid. There is no spin–orbit coupling, and no vibration or temperature. Neighbours are listed out to 2.31 Å, or to 1.22 times the nearest one's distance if that is more. The clean fault's and the perfect crystal's values are from smaller cells, with their own meshes and cutoffs. VASP's warning BRMIX is harmless where it comes from starting a charged cell with neutral atoms' densities.", "known_errors": "No segregation energy has been checked against a measurement. Wider or longer cells moved ten guests' energies by 0.003 eV (3%) on average, and at most by 0.019. A search with about three times the starts, and harder shakes, changed one of 32 cases drawn at random by over 0.01 eV: an interstitial H, by 0.08. None of those guests had a lone pair. Any checks and tests that are quoted were made in another program, our DFT code, on like cells. On 33 cases in semiconductors, the two programs' segregation energies differed on average by 0.005 eV (2%) in r²SCAN and 0.004 (2%) in HSE06, and at most by 0.04 of 1.5 eV.", "segregation_energy_on_the_site_nearest_the_fault's_middle_eV": {"r2SCAN": 0.548, "HSE06": 0.55, "PBEsol": 0.518}, "agreement": "The methods agree on the sign. They span 0.032, or 6% of their mean size.", "lowest_site_near_the_fault": {"height_ang": 4.71, "segregation_energy_eV": {"r2SCAN": -0.123, "HSE06": -0.13, "PBEsol": -0.116}}, "sites": [{"height_ang": -0.31, "segregation_energy_eV": {"r2SCAN": 0.548, "HSE06": 0.55, "PBEsol": 0.518}, "r2SCAN": {"without_the_guest": {"stacking": "hexagonal", "neighbours_ang": "4 Al at 1.886"}, "neighbours_ang": "3 Al at 2.270, 1 Al at 2.276", "move_off_the_site_ang": 0.03, "bader_charge_e": -1.6, "gap_on_a_mesh_that_misses_the_band_edges_eV": 4.13}}, {"height_ang": 2.19, "segregation_energy_eV": {"r2SCAN": 0.137, "HSE06": 0.142, "PBEsol": 0.132}, "r2SCAN": {"without_the_guest": {"stacking": "hexagonal", "neighbours_ang": "4 Al at 1.887"}, "neighbours_ang": "3 Al at 2.268, 1 Al at 2.314", "move_off_the_site_ang": 0.06, "bader_charge_e": -1.6, "gap_on_a_mesh_that_misses_the_band_edges_eV": 4.21}}, {"height_ang": -2.82, "segregation_energy_eV": {"r2SCAN": 0.553}, "r2SCAN": {"without_the_guest": {"stacking": "cubic", "neighbours_ang": "4 Al at 1.891"}, "neighbours_ang": "4 Al at 2.273", "move_off_the_site_ang": 0.04, "bader_charge_e": -1.6, "gap_on_a_mesh_that_misses_the_band_edges_eV": 3.87}}, {"height_ang": 4.71, "segregation_energy_eV": {"r2SCAN": -0.123, "HSE06": -0.13, "PBEsol": -0.116}, "r2SCAN": {"without_the_guest": {"stacking": "cubic", "neighbours_ang": "3 Al at 1.890, 1 Al at 1.895"}, "neighbours_ang": "3 Al at 2.271, 1 Al at 2.317", "move_off_the_site_ang": 0.08, "bader_charge_e": -1.6, "gap_on_a_mesh_that_misses_the_band_edges_eV": 4.13}}, {"height_ang": 12.27, "segregation_energy_eV": {"r2SCAN": 0.005}, "r2SCAN": {"without_the_guest": {"stacking": "cubic", "neighbours_ang": "4 Al at 1.891"}, "neighbours_ang": "3 Al at 2.267, 1 Al at 2.280", "move_off_the_site_ang": 0.02, "bader_charge_e": -1.6, "gap_on_a_mesh_that_misses_the_band_edges_eV": 3.75}}, {"height_ang": -12.9, "role": "the reference", "stands_at_eV": 0.516, "r2SCAN": {"without_the_guest": {"stacking": "cubic", "neighbours_ang": "4 Al at 1.891"}, "neighbours_ang": "3 Al at 2.267, 1 Al at 2.280", "move_off_the_site_ang": 0.02, "bader_charge_e": -1.6, "gap_on_a_mesh_that_misses_the_band_edges_eV": 3.64}}], "clean_fault_r2SCAN": {"energy_mJ_per_m2": -166, "expansion_along_the_normal_ang": -0.045, "volume_for_each_site_ang3": 10.4}, "perfect_crystal_r2SCAN": {"space_group": "F-43m (216)", "unstrained_cell_to_which_the_indices_refer": {"a_ang": 4.368, "b_ang": 4.368, "c_ang": 4.368, "alpha": 90.0, "beta": 90.0, "gamma": 90.0}, "bulk_modulus_at_fixed_shape_and_sites_GPa": 212, "unstrained_gap_on_its_own_denser_mesh_eV": 3.94}, "structures_r2SCAN": {"about": "The atoms are those nearest the guest, in Å from it, with z along the fault's normal.", "cell_ang": [[9.265, -5.349, 0.0], [0.0, 10.698, 0.0], [0.0, 0.0, 27.693]], "at_a_height_of_-0.31_ang": ["Se 0.000 0.000 0.000", "Al 1.846 1.065 0.782", "Al 0.000 -2.131 0.781", "Al -1.846 1.065 0.781", "Al 0.000 0.000 -2.276", "N 1.589 2.727 0.020", "N 3.156 0.012 0.019", "N 1.567 -2.740 0.019", "N -1.589 2.727 0.019", "N -1.567 -2.740 0.019", "N -3.156 0.012 0.019", "Al 0.000 0.000 3.161", "N 1.582 0.913 -2.582", "N 0.000 -1.827 -2.582", "N -1.582 0.913 -2.582", "N 1.581 0.913 2.598", "N 0.000 -1.826 2.597", "N -1.582 0.913 2.597"], "at_the_reference": ["Se 0.000 0.000 0.000", "Al -1.845 -1.066 0.775", "Al 1.845 -1.066 0.775", "Al 0.000 2.131 0.775", "Al -0.001 0.000 -2.280", "N 1.575 2.738 0.015", "N -3.159 -0.005 0.015", "N -1.576 2.738 0.015", "N 3.160 -0.005 0.015", "N -1.584 -2.734 0.015", "N 1.584 -2.734 0.015", "N 1.582 0.913 -2.582", "N 0.000 -1.827 -2.582", "N -1.583 0.914 -2.582", "N -1.585 -0.916 2.606", "N 1.585 -0.916 2.607", "N 0.000 1.830 2.607"]}, "run_times": ["r²SCAN relaxation of the perfect crystal, in VASP (2 atoms): 113 s on 16 vCPUs (Intel Xeon).", "r²SCAN relaxation of a fault, with single points of it and of the perfect crystal, in VASP, 2 runs (22 to 40 atoms): 637 to 1,898 s each on 32 vCPUs (AMD EPYC, Intel Xeon).", "a search of a guest's sites and forms on the learned potential PET-MAD (264 atoms): 338 s on 16 vCPUs (AMD EPYC).", "r²SCAN runs of the wide cell without a guest, in VASP, 2 runs (264 atoms): 1,286 to 8,122 s each on 32 vCPUs (AMD EPYC).", "r²SCAN relaxation and single point of a guest at one site, in VASP, 6 runs (264 atoms): 5,198 to 9,645 s each on 32 vCPUs (AMD EPYC, Intel Xeon).", "HSE06 single points on r²SCAN's structures, in VASP, 4 runs (264 atoms): 2,963 to 5,482 s each on 32 vCPUs (AMD EPYC, Intel Xeon).", "PBEsol search for the perfect crystal's volume, in VASP (2 atoms): 26 s on 16 vCPUs (AMD EPYC).", "PBEsol single points on r²SCAN's structures, in VASP, 4 runs (264 atoms): 519 to 642 s each on 32 vCPUs (AMD EPYC)."]}